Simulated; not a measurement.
{"formula": "GdTeAt", "space_group": "Pmmn", "property": "magnetic ground state among collinear orders", "method": {"name": "r²SCAN+rVV10", "program": "dft", "known_error": "On compounds whose moments are Gd's in our tests, it told rightly whether a magnet has a net moment or is an antiferromagnet in 74 of 88, and gave a net moment to 14 of the 68 antiferromagnets."}, "notes": ["The moments are spins alone, and a site's is that within a sphere whose radius is about 0.4 of its atom's shortest bond.", "The values with spin–orbit coupling rest on a further run, with no atom moved and the spins started along c. All the others leave it out.", "Nearly all the compounds of At from which the hull is built are copies of like elements' compounds, so a missing competing phase is likelier than usual.", "Spin–orbit coupling, left out unless a result names it, is strong in At. In our r²SCAN tests it raised four astatides' formation energies by 0.2 eV per At atom, lowered KAtF₄'s by as much, and narrowed the astatides' gaps by up to 0.9 eV.", "The gap in r²SCAN+rVV10 is typically 20 to 30% too narrow, by our tests.", "With spin–orbit coupling a gap in r²SCAN+rVV10 is usually too narrow, so it needn't be nearer the real one than the gap without."], "caution": "Some of these results are doubtful; see the notes after them.", "values": {"magnetic_order": "antiferromagnetic", "kind_of_order_is_decided_in_this_method": true, "net_moment_μB_per_formula_unit": 0.0, "site_moments_μB": {"Gd": [7.03, -7.03]}, "with_spin_orbit": {"sizes_of_spin_moments_μB": {"Gd": 7.0}}, "without_it_on_the_same_k_points": {"sizes_of_spin_moments_μB": {"Gd": 7.03}}, "list_of_orders": [{"order": "the ground state's order (spins opposed in all of the Gd–Gd pairs at 4.41 Å, half at 4.45 Å, all at 6.15 Å and half at 7.56 Å)", "energy_meV_per_magnetic_atom": -3.8}, {"order": "spins opposed in none of the Gd–Gd pairs at 4.41 Å, half at 4.45 Å, all at 6.15 Å and half at 7.56 Å", "energy_meV_per_magnetic_atom": -3.4}, {"order": "spins opposed in none of the Gd–Gd pairs at 4.41 Å, all at 4.45 Å, none at 6.15 Å and all at 7.56 Å", "energy_meV_per_magnetic_atom": -1.4}, {"order": "spins opposed in none of the Gd–Gd pairs at 4.41 Å, all at 4.45 Å, none at 6.15 Å and none at 7.56 Å", "energy_meV_per_magnetic_atom": -1.3}, {"order": "parallel spins", "energy_meV_per_magnetic_atom": 0}]}, "structure": {"origin_choice": 2, "cell": {"a": 4.412, "b": 6.151, "c": 8.878}, "sites": [["Gd", "2a", 0.25, 0.25, 0.1317], ["Te", "2b", 0.25, 0.75, 0.114], ["At", "2b", 0.25, 0.75, 0.615]], "relaxed_in": "r²SCAN+rVV10", "starting_structure": "a guess, made by putting other elements into another crystal's structure, with its cell estimated from like compounds, by learned potentials and a fit to DFT's volumes"}, "ground_state": {"method": "r²SCAN+rVV10", "program": "dft", "energy_above_hull_meV_per_atom": 4}, "notes_on_the_results": {"notes": ["By their coarse meshes of k-points, the list's energies can be several meV off.", "The crystal's relaxation moved far from the starting structure.", "Spins are opposed in all of the Gd–Gd pairs at 4.41 Å and in half at 4.45 Å. The spins form alternating (110) layers, 3.6 Å apart. The pairs that Te bridges at over 140° are Gd–Te–Gd at 6.15 Å (174°), all opposed.", "This is the lowest state found from 12 collinear starts. The list's distances and energies, per Gd, are from rougher runs with fewer k-points, on the structure relaxed from parallel spins. With the full k-points, and relaxed only where that promised a gain, this state lies 3.5 meV per Gd below parallel spins. Relaxing this order promised next to no gain, so its structure is the one to which the parallel start relaxed. The list leaves out further states, from −1.1 up."]}}